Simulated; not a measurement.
{"material": "Pnma Pd₃B(010) on Fd-3m MgAl₂O₄(111)", "family": "metals on semiconductors and insulators", "design": {"substrate": "MgAl2O4", "film": "Pd3B", "fit": 1}, "method": "One abrupt interface between two stoichiometric slabs in vacuum, at 0 K, with the film strained to the substrate. Indices are on the axes of each space group's standard setting. Each crystal was relaxed beforehand in r²SCAN+rVV10 in VASP. The learned potential PET-MAD ranked its faces and endings, and with D3 chose the arrangement, and but for magnetic metals and some other magnets set the film's thinning and inner displacements and each slab's far face, which DFT holds as they are. r²SCAN+rVV10 in our DFT code (PAW, 480 eV, dipole correction) relaxed up to 6 Å on each side of the interface, and the same atoms of each slab alone, for up to three pairs of endings. The values are those of the pair with the highest work of separation less the cost of its two cuts, which is the potential's less what the bare slabs gain in DFT. Band edges are those of the unstrained bulk crystals in HSE06, plus any spin–orbit shift from r²SCAN in VASP, lined up by the atoms' potentials in each slab's middle, and followed to the interface along any field there.", "check_against_measurements": {"summary": "The barriers were compared with published measurements on 249 pairs, whatever face was measured and with a pair's two barriers related by its measured gap, and were 0.45 eV off for electrons and 0.53 for holes (root mean square), with the largest misses on wide gaps. Their differences between two substrates under one metal beat predicting none, though for electrons only narrowly without the gaps of over 5 eV, but those between two metals on one substrate didn't: they were 0.44 eV off against 0.38, though 70% of those measured at 0.2 eV or more had the right sign. The works were compared with those of 62 pairs, mostly from liquid drops on ceramics or glass and then raised by 28% (the median by which the solid metals' calculated surface energies exceed their liquids' measured surface tensions), and were 0.76 J/m² too high on average, most of all on nitrides, SiC and diamond, and their differences were worse than predicting none (1.04 against 0.54 J/m²). The dipole is unchecked. Where two metals' barriers were calculated to differ by 0.65 eV or more, the measured difference was typically a third of that, so a ranking of metals is the calculation's, and may not hold in real contacts. The 25 electron barriers that were calculated at 0.6 eV or less, with 1.5 eV or more for holes, were 0.5 eV too low on average. About a fifth of the library was added after this comparison: most of its magnets, ordered alloys and semimetals, every crystal of over 24 atoms, and those with Pr, Nd or a noble gas. Eleven electron barriers with those metals, seven of them Cr's, were then 0.77 eV off, or 0.43 without Cr on BN, which was 2.2 eV too low. Three more were stopped unfinished.", "properties": {"electron barrier": {"bar": "missed, with an error in a change of substrate of 0.63 eV, against a bar of 0.40 and 1.31 for predicting no change", "least_change_taken_as_resolved": "0.65 eV"}, "hole barrier": {"bar": "missed, with an error in a change of substrate of 0.80 eV, against a bar of 0.40 and 1.71 for predicting no change", "least_change_taken_as_resolved": "0.8 eV"}}, "failed": {"a barrier's change between two metals on one substrate": "an error of 0.44 eV, against a bar of 0.40 and 0.38 for predicting no change", "work of separation": "an error in a change of 1.04 J/m², against a bar of 0.45 and 0.54 for predicting no change"}}, "known_limit": "Against measurements of liquid metals on crystals with a gap, this method's works of separation did worse than predicting no change. They are those of ideal, clean faces, and can be many times the measured ones, above all on diamond, SiC and nitrides. Our DFT code often warns that a k-mesh, which is shifted off Γ, lacks the crystal's symmetry. For 107 bulk crystals with that warning, the HSE06 gaps were within 0.1 eV of VASP's. Its effect on the slabs is untested.", "warnings": ["Nothing tests how far the two crystals would react in time, or whether this interface could be grown. Other faces, endings or oxygen contents can give very different values."], "caution": "Some of these results are doubtful; see the notes after them.", "substrate": {"formula": "MgAl2O4", "space_group": "Fd-3m", "lattice_lengths_A": [8.062, 8.062, 8.062], "face": "(111)", "cells_in_the_ending": 2, "outer_planes_before_relaxing": "Al, Mg₂ at 0.6 Å, O₈ at 1.3 Å, Al₆ at 2.3 Å", "on_the_relaxed_bare_face": "each element's outermost atom lies at a depth of 0.0 Å for Al, 0.3 Å for Mg and 0.6 Å for O", "hse06_gap_eV": 7.27, "r2scan_rvv10_gap_without_spin_orbit_coupling_eV": 6.22, "spin_orbit_coupling_included": false, "bare_ionisation_energy_eV": 5.28, "bare_electron_affinity_eV": -1.99}, "film": {"formula": "Pd3B", "space_group": "Pnma", "lattice_lengths_A": [5.474, 7.608, 4.852], "face": "(010)", "cells_in_the_ending": 1, "outer_planes_before_relaxing": "Pd₂, Pd₂B₂ at 1.4 Å, Pd₂ at 2.7 Å", "on_the_relaxed_bare_face": "each element's outermost atom lies at a depth of 0.0 Å for Pd and 1.3 Å for B", "note": "The lattice lengths are the unstrained crystal's, and the bare levels the strained film's.", "bare_work_function_eV": 4.38}, "fit": "2 cells of Pd₃B(010) on 2 of MgAl₂O₄(111), with [100] along [1-10], in 56.3 Å² and 176 atoms; the film is strained by +4.1% and +1.8% in the plane and −2.9% along its normal", "values": {"electron_barrier_eV": 4.35, "hole_barrier_eV": 2.92, "work_of_separation_J_per_m2": 2.55, "shortest_distance_across_A": 2.11, "interface_dipole_eV": 2.02}, "standard_errors": {"electron_barrier_eV": 0.13, "hole_barrier_eV": 0.13, "interface_dipole_eV": 0.13}, "definitions": {"electron_barrier_eV": "The substrate's conduction edge less the Fermi level.", "hole_barrier_eV": "The Fermi level less the substrate's valence edge.", "work_of_separation_J_per_m2": "The energy to part the interface into two relaxed slabs, with the film still strained.", "shortest_distance_across_A": "The shortest distance between an atom of the substrate and one of the film.", "interface_dipole_eV": "How far joining raises the film's levels against the substrate's, from where a common vacuum level puts them.", "standard_errors": "Rough allowances for tied endings, a field in a slab, charge in r²SCAN's bands or a semimetal's gap on the k-mesh. They aren't statistical, and leave out the method's own error."}, "search": ["the learned potential PET-MAD, with D3's dispersion, relaxed 32 placings, and has a work of separation of 2.56 J/m² for this one", "MgAl₂O₄(111) is made neutral by a partly filled outer plane, and ends, before relaxing and in 2 cells of its face, in Al, Mg₂ at 0.6 Å, O₈ at 1.3 Å, Al₆ at 2.3 Å", "Pd₃B ends, before relaxing and in one cell of its face, in Pd₂, Pd₂B₂ at 1.4 Å, Pd₂ at 2.7 Å"], "other_endings": [], "bonding": "shortest distance across 2.11 Å (Pd–O, the film's atom first); contacts within 1.17 times their covalent radii and 0.7 Å of both atoms' shortest: Pd–O 7.1 per nm² at 2.11–2.32 Å, Pd–Al 7.1 per nm² at 2.43–3.00 Å, Pd–Mg 10.7 per nm² at 2.53–3.16 Å", "structure": {"cell_A": [[-2.85, 4.937, 0.0], [-8.551, -4.937, 0.0], [0.0, 0.0, 46.08]], "symbols": "Al Mg Mg O O O O O O O O Al Al Al Al Al Al O O O O O O O O Mg Mg Al Al Mg Mg O O O O O O O O Al Al Al Al Al Al O O O O O O O O Mg Mg Al Al Mg Mg O O O O O O O O Al Al Al Al Al Al O O O O O O O O Mg Mg Al Al Mg Mg O O O O O O O O Al Al Al Al Al Al O O O O O O O O Mg Mg Al Pd Pd Pd Pd B B Pd Pd Pd Pd Pd Pd B B Pd Pd Pd Pd Pd Pd B B Pd Pd Pd Pd Pd Pd B B Pd Pd Pd Pd Pd Pd B B Pd Pd Pd Pd Pd Pd B B Pd Pd Pd Pd Pd Pd B B Pd Pd Pd Pd Pd Pd B B Pd Pd", "substrate_atoms": 112, "positions_from_the_learned_potential_A": [[-5.71, 3.28, 6.66], [-8.65, 1.59, 7.04], [-2.75, 1.71, 7.11], [-7.18, -2.41, 7.74], [-4.18, -2.41, 7.46], [-8.53, -0.07, 7.74], [-4.41, 2.51, 7.45], [-9.87, -2.41, 7.78], [-2.88, -0.14, 7.44], [-2.87, 4.93, 7.77], [-5.69, 0.01, 7.78], [-4.37, -0.79, 8.75], [-4.16, 4.18, 8.77], [-5.72, 1.55, 8.75], [-9.93, -0.8, 8.64], [-7.17, -0.85, 8.61], [-8.51, -3.26, 8.64], [-2.85, -1.64, 9.53], [-8.52, -1.63, 9.72], [-6.94, 0.78, 9.88], [-7.32, -4.22, 9.87], [-5.65, -1.46, 9.88], [-1.31, 0.7, 9.87], [-4.38, 0.76, 9.82], [-2.9, 3.45, 9.87], [-8.59, 1.62, 10.45], [-2.81, 1.67, 10.5], [-8.54, -4.93, 11.05], [-5.72, -0.01, 11.07], [-5.7, 3.29, 11.56], [-8.55, -1.65, 11.61], [-4.43, -0.73, 12.29], [-1.27, -0.73, 12.29], [-5.7, 1.47, 12.29], [-10.13, -0.73, 12.29], [-6.97, -0.73, 12.29], [-8.55, -3.47, 12.29], [-5.7, -3.29, 12.42], [-2.85, 1.65, 12.42], [-1.43, 0.82, 13.39], [-7.13, -4.11, 13.39], [-2.85, 3.29, 13.39], [-7.13, 0.82, 13.39], [-4.28, 0.82, 13.39], [-5.7, -1.65, 13.39], [-0.0, -0.0, 14.37], [-5.7, -0.0, 14.37], [-4.12, 2.38, 14.49], [-4.43, -2.56, 14.49], [-2.85, 0.18, 14.49], [-6.97, -2.56, 14.49], [-1.58, 2.38, 14.49], [-8.55, 0.18, 14.49], [-2.85, -1.65, 15.14], [-8.55, -1.65, 15.14], [-5.7, -3.29, 15.72], [-2.85, 1.65, 15.72], [-0.0, -0.0, 16.3], [-5.7, -0.0, 16.3], [-1.58, 0.91, 16.95], [-6.97, -4.03, 16.95], [-2.85, 3.11, 16.95], [-7.28, 0.91, 16.95], [-4.12, 0.91, 16.95], [-5.7, -1.82, 16.95], [-2.85, -1.65, 17.07], [-8.55, -1.65, 17.07], [-7.13, -2.47, 18.05], [-4.28, -2.47, 18.05], [-8.55, 0.0, 18.05], [-4.28, 2.47, 18.05], [-1.43, 2.47, 18.05], [-2.85, -0.0, 18.05], [-5.7, -3.29, 19.02], [-2.85, 1.65, 19.02], [-9.82, -0.91, 19.15], [-1.58, -0.91, 19.15], [-8.55, -3.11, 19.15], [-4.12, -0.91, 19.15], [-7.28, -0.91, 19.15], [-5.7, 1.82, 19.15], [-11.4, -0.0, 19.81], [-5.7, -0.0, 19.8], [-5.68, 3.3, 20.38], [-8.57, -1.66, 20.37], [-5.72, -3.3, 20.96], [-2.83, 1.64, 20.99], [-7.29, -2.37, 21.56], [-6.98, 2.55, 21.59], [-8.54, -0.18, 21.56], [-4.43, 2.55, 21.63], [-9.82, -2.35, 21.58], [-2.87, -0.2, 21.62], [-8.55, -4.92, 21.72], [-5.68, 0.01, 21.74], [-4.25, -0.85, 22.69], [-1.4, -0.77, 22.82], [-5.71, 1.67, 22.67], [-10.0, -0.8, 22.71], [-7.17, -0.85, 22.6], [-8.58, -3.31, 22.73], [-5.73, 3.24, 23.72], [-8.53, -1.63, 23.66], [-7.03, 0.74, 23.75], [-7.16, -4.12, 23.68], [-5.74, -1.5, 23.75], [-1.37, 0.82, 23.69], [-4.45, 0.69, 23.87], [-2.83, 3.51, 23.78], [-5.69, -3.26, 24.51], [-2.8, 1.77, 24.35], [-5.9, -0.09, 24.84], [-6.46, -0.32, 39.42], [-5.58, -3.1, 39.42], [-4.72, 1.71, 38.28], [-3.93, -1.13, 38.28], [-6.98, -1.88, 38.13], [-6.81, 1.51, 38.12], [-5.68, -2.96, 36.81], [-6.54, -0.16, 36.81], [-3.94, 0.3, 35.85], [-5.96, 2.43, 35.86], [-7.84, 0.53, 34.5], [-5.64, -1.49, 34.5], [-2.63, -0.78, 34.5], [-5.68, 0.76, 34.5], [-6.03, 2.47, 33.17], [-3.96, 0.36, 33.17], [-6.52, -0.15, 32.14], [-5.73, -2.98, 32.14], [-4.7, 1.8, 30.81], [-4.06, -1.12, 30.81], [-7.07, -1.83, 30.81], [-6.87, 1.56, 30.81], [-5.76, -2.95, 29.47], [-6.59, -0.13, 29.46], [-4.0, 0.41, 28.6], [-6.06, 2.48, 28.48], [-7.82, 0.63, 26.98], [-5.79, -1.5, 27.02], [-2.5, -0.75, 27.43], [-5.68, 0.82, 27.18], [-5.88, 2.56, 25.86], [-3.83, 0.26, 26.08], [-2.18, 2.15, 39.42], [-1.3, -0.63, 39.42], [-8.99, -0.76, 38.28], [-8.21, -3.59, 38.28], [-2.71, 0.58, 38.13], [-2.54, 3.97, 38.12], [-1.41, -0.49, 36.81], [-2.26, 2.31, 36.81], [-8.22, -2.17, 35.85], [-10.23, -0.04, 35.86], [-3.57, 2.99, 34.5], [-1.36, 0.98, 34.5], [-6.9, -3.25, 34.5], [-9.95, -1.71, 34.5], [-10.3, 0.0, 33.17], [-8.24, -2.1, 33.17], [-2.24, 2.32, 32.14], [-1.45, -0.51, 32.14], [-8.98, -0.67, 30.81], [-8.33, -3.59, 30.81], [-2.79, 0.64, 30.81], [-2.6, 4.03, 30.81], [-1.46, -0.45, 29.46], [-2.24, 2.38, 29.49], [-8.26, -2.1, 28.4], [-10.26, 0.05, 28.37], [-3.48, 3.0, 27.1], [-1.36, 1.04, 27.07], [-7.12, -3.27, 26.93], [-9.95, -1.6, 27.07], [-10.48, 0.06, 25.68], [-8.35, -1.92, 25.76]], "relaxed_positions_A": [[-5.71, 3.28, 6.66], [-8.65, 1.59, 7.04], [-2.75, 1.71, 7.11], [-7.18, -2.41, 7.74], [-4.18, -2.41, 7.46], [-8.53, -0.07, 7.74], [-4.41, 2.51, 7.45], [-9.87, -2.41, 7.78], [-2.88, -0.14, 7.44], [-2.87, 4.93, 7.77], [-5.69, 0.01, 7.78], [-4.37, -0.79, 8.75], [-4.16, 4.18, 8.77], [-5.72, 1.55, 8.75], [-9.93, -0.8, 8.64], [-7.17, -0.85, 8.61], [-8.51, -3.26, 8.64], [-2.85, -1.64, 9.53], [-8.52, -1.63, 9.72], [-6.94, 0.78, 9.88], [-7.32, -4.22, 9.87], [-5.65, -1.46, 9.88], [-1.31, 0.7, 9.87], [-4.38, 0.76, 9.82], [-2.9, 3.45, 9.87], [-8.59, 1.62, 10.45], [-2.81, 1.67, 10.5], [-8.54, -4.93, 11.05], [-5.72, -0.01, 11.07], [-5.7, 3.29, 11.56], [-8.55, -1.65, 11.61], [-4.43, -0.73, 12.29], [-1.27, -0.73, 12.29], [-5.7, 1.47, 12.29], [-10.13, -0.73, 12.29], [-6.97, -0.73, 12.29], [-8.55, -3.47, 12.29], [-5.7, -3.29, 12.42], [-2.85, 1.65, 12.42], [-1.43, 0.82, 13.39], [-7.13, -4.11, 13.39], [-2.85, 3.29, 13.39], [-7.13, 0.82, 13.39], [-4.28, 0.82, 13.39], [-5.7, -1.65, 13.39], [0.0, 0.0, 14.37], [-5.7, 0.0, 14.37], [-4.12, 2.38, 14.49], [-4.43, -2.56, 14.49], [-2.85, 0.18, 14.49], [-6.97, -2.56, 14.49], [-1.58, 2.38, 14.49], [-8.55, 0.18, 14.49], [-2.85, -1.65, 15.14], [-8.55, -1.65, 15.14], [-5.7, -3.29, 15.72], [-2.85, 1.65, 15.72], [0.0, 0.0, 16.3], [-5.7, 0.0, 16.3], [-1.58, 0.91, 16.95], [-6.97, -4.03, 16.95], [-2.85, 3.11, 16.95], [-7.28, 0.91, 16.95], [-4.12, 0.91, 16.95], [-5.7, -1.82, 16.95], [-2.85, -1.65, 17.07], [-8.55, -1.65, 17.07], [-7.13, -2.47, 18.05], [-4.28, -2.47, 18.05], [-8.55, 0.0, 18.05], [-4.28, 2.47, 18.05], [-1.43, 2.47, 18.05], [-2.85, 0.0, 18.05], [-5.7, -3.29, 19.02], [-2.85, 1.65, 19.02], [-9.82, -0.91, 19.15], [-1.58, -0.91, 19.15], [-8.55, -3.11, 19.15], [-4.12, -0.91, 19.15], [-7.28, -0.91, 19.15], [-5.7, 1.82, 19.15], [-11.4, 0.0, 19.79], [-5.7, -0.0, 19.78], [-5.68, 3.3, 20.37], [-8.57, -1.65, 20.35], [-5.72, -3.29, 20.94], [-2.83, 1.64, 20.97], [-7.28, -2.37, 21.57], [-6.97, 2.55, 21.61], [-8.54, -0.17, 21.57], [-4.42, 2.55, 21.65], [-9.81, -2.35, 21.59], [-2.86, -0.2, 21.63], [-8.55, -4.93, 21.72], [-5.67, 0.01, 21.75], [-4.24, -0.85, 22.69], [-1.39, -0.77, 22.82], [-5.69, 1.67, 22.67], [-9.99, -0.79, 22.71], [-7.16, -0.85, 22.6], [-8.57, -3.3, 22.73], [-5.73, 3.24, 23.74], [-8.52, -1.62, 23.67], [-7.01, 0.74, 23.76], [-7.16, -4.12, 23.69], [-5.74, -1.5, 23.75], [-1.34, 0.82, 23.7], [-4.44, 0.69, 23.89], [-2.81, 3.52, 23.81], [-5.68, -3.26, 24.51], [-2.79, 1.77, 24.37], [-5.9, -0.1, 24.85], [-6.52, -0.29, 39.41], [-5.64, -3.08, 39.42], [-4.78, 1.74, 38.28], [-3.99, -1.1, 38.28], [-7.05, -1.86, 38.12], [-6.87, 1.53, 38.12], [-5.74, -2.93, 36.8], [-6.6, -0.14, 36.8], [-4.01, 0.33, 35.85], [-6.02, 2.46, 35.85], [-7.91, 0.55, 34.5], [-5.7, -1.46, 34.5], [-2.69, -0.75, 34.5], [-5.74, 0.78, 34.5], [-6.09, 2.5, 33.17], [-4.03, 0.39, 33.16], [-6.58, -0.12, 32.13], [-5.79, -2.95, 32.13], [-4.77, 1.82, 30.8], [-4.12, -1.1, 30.8], [-7.13, -1.8, 30.8], [-6.93, 1.59, 30.8], [-5.81, -2.96, 29.47], [-6.62, -0.12, 29.46], [-4.04, 0.44, 28.58], [-6.14, 2.49, 28.45], [-7.87, 0.61, 27.0], [-5.83, -1.52, 27.05], [-2.51, -0.76, 27.42], [-5.71, 0.81, 27.18], [-5.88, 2.54, 25.84], [-3.83, 0.22, 26.08], [-2.24, 2.18, 39.41], [-1.36, -0.61, 39.42], [-9.06, -0.73, 38.28], [-8.27, -3.57, 38.28], [-2.77, 0.61, 38.12], [-2.6, 4.0, 38.12], [-1.47, -0.47, 36.8], [-2.32, 2.33, 36.8], [-8.28, -2.14, 35.85], [-10.3, -0.01, 35.85], [-3.63, 3.02, 34.5], [-1.42, 1.01, 34.5], [-6.96, -3.22, 34.5], [-10.01, -1.68, 34.5], [-10.36, 0.03, 33.17], [-8.3, -2.08, 33.16], [-2.3, 2.34, 32.13], [-1.52, -0.48, 32.13], [-9.04, -0.64, 30.8], [-8.39, -3.57, 30.8], [-2.85, 0.66, 30.8], [-2.66, 4.06, 30.8], [-1.52, -0.46, 29.46], [-2.27, 2.38, 29.5], [-8.3, -2.07, 28.39], [-10.32, 0.06, 28.36], [-3.5, 2.98, 27.14], [-1.37, 1.02, 27.09], [-7.19, -3.31, 26.92], [-9.99, -1.6, 27.07], [-10.58, -0.0, 25.64], [-8.39, -1.94, 25.75]], "largest_force_eV_per_A": 0.016}, "notes_on_the_results": {"warnings": ["The slab of MgAl₂O₄ carries a field, by which its levels are put 0.84 eV lower at the interface than in its middle. The values are less sure for that.", "Alone, the slab of MgAl₂O₄ has states deep in its gap, as a face that isn't fully reconstructed does. Its bare levels, the dipole and the work may therefore be far from a real surface's, and so may the line-up where the crystals hardly bond."]}, "run_times": ["structure search with the learned potential PET-MAD and D3 (176 atoms): 527 s on 16 vCPUs (AMD EPYC).", "r²SCAN+rVV10 potentials and edges of a bulk crystal in our DFT code (14 atoms): 4 s on 16 vCPUs (AMD EPYC).", "HSE06 band edges of a bulk crystal in our DFT code (14 atoms): 11 s on 16 vCPUs (Intel Xeon).", "r²SCAN+rVV10 relaxation of a slab in our DFT code, 3 runs (64 to 176 atoms): 51 to 846 s each on 16 vCPUs (AMD EPYC, Intel Xeon).", "r²SCAN+rVV10 single point of a slab in our DFT code, 3 runs (64 to 176 atoms): 103 to 971 s each on 16 vCPUs (AMD EPYC, Intel Xeon)."]}